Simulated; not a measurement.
{"formula": "Bi6Ti3TeO18", "space_group": "P1", "property": "orbital make-up of the electronic states", "method": {"name": "r²SCAN, with Löwdin's projections of the states", "program": "our DFT code", "known_error": "In our tests on 61 crystals, our DFT code and VASP agreed within 0.05 eV on a centre and 1 point on a share nine times in ten, but another choice of orbitals often changes a share by 10 to 60% of itself, and typically moves a centre by 0.1 eV, or by 0.3 for an early metal's d and 0.7 for a metal's p."}, "notes": ["Our DFT code projects the states on free atoms' orbitals, made orthogonal by Löwdin's method, and our own script averages over energy, so counts and shares are approximate.", "A shell's centre is the mean energy of the middle 80% of its filled states, over all its element's atoms, and its marks are the means around their 10% and 90% points. Its count includes its share of the bonds, so a formally empty shell has one too.", "What a shell has below the lowest energy that is counted, as in the 2s bands of N, O and F, is left out, so its count can be short.", "Energies are from the valence-band top, and states are counted down to −12 eV, or −17 for Bi 6s and Te 5s. A shell may have gaps between its marks, so its centre is a mean and needn't be a level. Weight in a distant band can pull a mark far out, and the centre too.", "The shares of the highest filled and the lowest empty state are means over any states that are degenerate with them. Those within 0.3 eV can differ, since a flatter band nearby can outweigh that state.", "The rest of the states lies in shells that aren't named, such as most elements' outer s, or in no orbital, as between the atoms. Most metals' empty p shells aren't projected on, so their neighbours' counts and shares take in part of that weight.", "These states are calculated without spin–orbit coupling, which would split Bi 6p and Te 5p."], "structure": {"cell": {"a": 5.355, "b": 5.39, "c": 13.001, "alpha": 90.06, "beta": 101.88, "gamma": 90.17}, "sites": [["Bi", "1a", 0, 0, 0], ["Bi", "1a", 0.069, 0.4882, 0.2043], ["Bi", "1a", 0.2771, 0.4822, 0.6084], ["Bi", "1a", 0.4698, 0.5054, 0.0008], ["Bi", "1a", 0.6044, -0.0001, 0.2019], ["Bi", "1a", 0.7654, 0.0079, 0.6141], ["Ti", "1a", 0.1909, 0.0474, 0.4177], ["Ti", "1a", 0.3586, 0.0377, 0.7761], ["Ti", "1a", 0.8703, 0.5439, 0.7802], ["Te", "1a", 0.6909, 0.5577, 0.4242], ["O", "1a", 0.0495, 0.0741, 0.2794], ["O", "1a", 0.0679, 0.281, 0.7287], ["O", "1a", 0.1135, 0.7778, 0.7322], ["O", "1a", 0.2752, 0.2644, 0.098], ["O", "1a", 0.287, 0.7645, 0.0971], ["O", "1a", 0.3372, 0.0809, 0.5824], ["O", "1a", 0.3895, 0.3635, 0.4119], ["O", "1a", 0.3886, 0.0427, 0.9122], ["O", "1a", 0.4837, 0.8557, 0.4077], ["O", "1a", 0.5686, 0.3401, 0.7514], ["O", "1a", 0.6441, 0.84, 0.7543], ["O", "1a", 0.6802, 0.5479, 0.2782], ["O", "1a", 0.6973, 0.5858, 0.5755], ["O", "1a", 0.7744, 0.2676, 0.0978], ["O", "1a", 0.7858, 0.7655, 0.0991], ["O", "1a", 0.9228, 0.287, 0.4628], ["O", "1a", 0.9734, 0.5407, 0.9157], ["O", "1a", 0.9861, 0.7785, 0.452]], "relaxed_in": "r²SCAN", "starting_structure": "a guess, made by putting other elements into another crystal's structure, and relaxing or resizing it with learned potentials"}, "values": {"filled_shells": {"Bi 6s": {"electrons_per_atom": 1.8, "centre_eV": -7.95, "lower_mark_eV": -9.8, "upper_mark_eV": -0.8}, "Bi 6p": {"electrons_per_atom": 1.3, "centre_eV": -3.49, "lower_mark_eV": -5.0, "upper_mark_eV": -1.2}, "Ti 3d": {"electrons_per_atom": 2.0, "centre_eV": -3.02, "lower_mark_eV": -5.0, "upper_mark_eV": -1.3}, "Te 5s": {"electrons_per_atom": 0.7, "centre_eV": -9.65, "lower_mark_eV": -10.1, "upper_mark_eV": -8.1}, "Te 5p": {"electrons_per_atom": 1.2, "centre_eV": -5.67, "lower_mark_eV": -6.1, "upper_mark_eV": -3.8}, "O 2p": {"electrons_per_atom": 5.0, "centre_eV": -2.42, "lower_mark_eV": -5.3, "upper_mark_eV": -0.7}}, "shares_within_0.3_eV_of_the_valence_band_top_percent": {"O 2p": 81, "Bi 6s": 12, "Bi 6p": 3, "Ti 3d": 1, "the rest": 2}, "shares_within_0.3_eV_of_the_conduction_band_bottom_percent": {"Ti 3d": 63, "O 2p": 16, "Te 5s": 10, "Bi 6p": 3, "the rest": 6}, "shares_of_the_highest_filled_state_percent": {"O 2p": 79, "Bi 6s": 15, "Bi 6p": 2, "Ti 3d": 1, "the rest": 2}, "shares_of_the_lowest_empty_state_percent": {"Ti 3d": 42, "O 2p": 23, "Te 5s": 18, "Bi 6p": 5, "the rest": 12}}, "ground_state": {"method": "r²SCAN", "program": "our DFT code", "energy_above_hull_meV_per_atom": 0, "magnetic_order": "none"}, "notes_on_the_results": {"notes": ["The remaining notes are on the crystal's structure and ground state.", "Without spin–orbit coupling, a wide gap in r²SCAN of an oxide of Bi is typically within about 10% of the measured edge of absorption."]}, "run_times": {"this_property": ["Our DFT code, r²SCAN single point with density of states (28 atoms, 75 k-points, 605-point k-mesh for the density of states): 3.8 min on 16 vCPUs (AMD EPYC)."]}}